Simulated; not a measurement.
{"reaction": "NiCp(NO) + CH3OH → Ni(CH3O)(NO) + CpH", "what": "Protolysis in the gas: the CH3O of CH3OH takes the place of Cp on Ni, and that leaves with its H.", "abbreviations": {"CpH": "cyclopentadiene, C5H6", "Cp": "cyclopentadienyl, C5H5"}, "about": "One reaction of two uncharged molecules in the gas. The first is a precursor for atomic layer or chemical vapour deposition, a fragment of one or the product of its earlier exchanges, and the other a co-reactant, etchant, by-product or radical that it may meet. Such reactions run where doses overlap, and are only analogues of those on a surface. The reaction was listed by rule, so the same pair may react faster in another way, and its molecules may never have been made. Each is taken as a monomer, though some, such as BH3 and many of Al's, dimerise. Formulas show which atoms are joined, and no multiple bonds.", "method": {"program": "PySCF 2.15.1, in Gaussian basis sets with density fitting. Elements beyond Kr have scalar-relativistic core potentials, and lighter ones no relativity.", "search": "The learned potential OrbMol-v2 searched each molecule's shapes, conformers and spins. It sought the path from random guesses with the bonds half made, and by drawing the free molecules together, and followed each saddle down on both sides. Isomers of one complex are taken to interconvert freely.", "structures": "The lowest few forms of each molecule and the lowest path's saddles were relaxed in ωB97X-D3(BJ), in def2-TZVP with def2-SVP on C and H. So were that path's intermediates, and the reactants' complex and the deepest one where the potential binds them by over 34 kJ/mol, in one whole spin. That functional also gave the harmonic vibrations (by finite differences), the dipoles, the Mayer bond orders and the Hirshfeld charges, whose free atoms are spherical, spin-restricted Hartree–Fock ones.", "energies": "Single points on those structures in def2-TZVPD, with no counterpoise correction. ωB97M-V is the main method, and each molecule has the spin that is lowest in it. Open shells are unrestricted, and so is a singlet saddle, pair's complex or molecule with a partly filled d shell, where ωB97X-D3(BJ) finds that lower. Those states were tested for stability only in that functional, from which the others start. The d⁰ molecules of Cr, Ru and Os were tested too, unless a doubt says otherwise, but are taken as open shells only where all four functionals prefer that by 8 kJ/mol or more, since exact exchange favours it. Other singlet molecules are restricted and untested. r²SCAN has no exact exchange, and usually puts barriers too low. Spin–orbit coupling is left out, but for the levels of free O, OH and halogen atoms, which are from separate first-order PBE0 runs in our DFT code.", "thermal_terms": "Ideal gases at 1 bar, of rigid rotors with unscaled harmonic vibrations, each in one conformer. The entropy of modes under about 100 cm⁻¹ is damped by Grimme's formula. All the methods share these terms.", "rates": "Transition-state theory from the free reactants over each saddle, with Eckart's tunnelling. That is in series with their meeting, as hard spheres 5 Å across, and with the products' parting, by detailed balance with such a meeting (or for a single product, with its falling apart at kT/h). They're forward rates, in the limit of high pressure, with any complex in a steady state. An error of 10 kJ/mol changes one eightfold at 300 °C. The shared entropies' error can be tenfold too, and isn't in the spread."}, "known_errors": ["Against measurements on small molecules, ωB97M-V missed three of our five marks. Its reaction enthalpies are off by 7 kJ/mol on average (8%) in 27 cases with no transition metal, which passed, and by 20 (24%) in 14 with one, which missed. Its 16 rates of abstraction are off threefold on average, which passed. Its 12 other rates are off twentyfold, and their changes between like cases by 106%, which missed. The worst are its only two of transition metals: Ti(NMe2)4 with NH3 is ten million times too slow, for no known reason, and Fe(CO)4 with H2, which changes spin, 20,000 times too fast. Its 20 activation energies are off by 7 kJ/mol (42%), which missed. In that order CCSD(T), which lacks that Ti case, is off by 6%, 16%, elevenfold, eightfold and 21%. Four more cases have no calculated rate. Nearly all the rates are of silanes and germanes, and none is of Mo, W, Ru, Rh or Ir, nor of an exchange between centres, a silylation, an addition to an oxo or a transfer of O.", "In 47 random cases with a rate, most of them small, a separate search from other random starts gave one over ten times higher in 1 (2%), by 300,000 times, and over ten times lower in 2.", "DFT refines only the potential's lowest saddle for a stage, unless that fails. "], "molecules": {"NiCp(NO)": {"spin": "singlet", "reacting_bonds": ["Ni–C 2.14 Å, order 0.35; summed over that group's 5 donor atoms, 1.74"], "charges_e": ["Ni +0.17"], "dipole_D": 1.14, "symmetry_number": 5}, "CH3OH": {"spin": "singlet", "reacting_bonds": ["H–O 0.96 Å, order 0.98"], "dipole_D": 1.78, "symmetry_number": 1}, "Ni(CH3O)(NO)": {"spin": "singlet", "reacting_bonds": ["Ni–O 1.70 Å, order 0.99"], "charges_e": ["Ni +0.29"], "dipole_D": 0.33, "symmetry_number": 1}, "CpH": {"spin": "singlet", "reacting_bonds": ["H–C 1.11 Å, order 0.92"], "dipole_D": 0.49, "symmetry_number": 2}}, "reaction_enthalpy_at_298_K_kJ_mol": {"ωB97M-V": 117.1, "PW6B95-D3(BJ)": 122.6, "PBE0-D3(BJ)": 117.1, "r²SCAN-D4": 129.0, "range": "11.9 kJ/mol, 10% of their mean size", "signs": "agree"}, "of_which_zero_point_kJ_mol": -4.5, "reaction_entropy_at_298_K_J_mol_K": 38.3, "ωB97M-V_reaction_free_energy_at_1_bar_kJ_mol": {"100 °C": 103.1, "200 °C": 99.7, "300 °C": 96.4, "400 °C": 93.2}, "paths": [{"whole_spin": "singlet", "tries": 152, "path": "The lowest found. A lower one may exist.", "stages": [{"saddle_between": "the reactants' complex and the products' complex, by descents on the potential, whose saddle is like this one", "imaginary_mode_cm-1": "879i", "enthalpy_over_the_free_reactants_at_298_K_kJ_mol": {"ωB97M-V": 106.3, "PW6B95-D3(BJ)": 114.4, "PBE0-D3(BJ)": 95.6, "r²SCAN-D4": 98.5, "range": "18.8 kJ/mol, 18% of their mean size", "signs": "agree"}, "of_which_zero_point_kJ_mol": -11.7, "entropy_at_298_K_J_mol_K": -135.2, "parting": ["Ni–C 2.20 Å, order 0.34; summed over that group's 5 donor atoms, 0.67", "H–O 1.37 Å, order 0.27"], "forming": ["Ni–O 1.88 Å, order 0.58", "H–C 1.28 Å, order 0.60"], "charge_on_the_first_reactants_atoms_e": 0.1, "spin_on_them": -0.06, "structure_Å": "Ni 0.00 0.00 0.00; C -1.55 1.56 -0.15; H -1.52 1.92 0.88; C -0.78 2.04 -1.21; H 0.02 2.78 -1.13; C -1.22 1.39 -2.43; H -1.09 1.85 -3.42; C -2.40 0.61 -2.06; H -3.00 0.01 -2.75; C -2.56 0.66 -0.70; H -3.31 0.12 -0.11; N 0.44 -0.31 1.60; O 0.82 -0.28 2.69; C 0.40 -1.81 -2.19; H 0.97 -1.93 -3.13; H 0.85 -2.49 -1.44; H -0.64 -2.14 -2.37; O 0.45 -0.47 -1.76; H -0.38 0.44 -2.37"}], "lowest_complexes_found": [{"what": "the products' complex", "enthalpy_over_the_free_reactants_at_298_K_kJ_mol": {"ωB97M-V": 81.0, "PW6B95-D3(BJ)": 93.8, "PBE0-D3(BJ)": 83.3, "r²SCAN-D4": 91.7, "range": "12.8 kJ/mol, 15% of their mean size", "signs": "agree"}, "entropy_at_298_K_J_mol_K": -111.3, "parting": ["Ni–C 2.39 Å, order 0.24; summed over that group's 5 donor atoms, 0.46", "H–O 2.19 Å, order 0.03"], "forming": ["Ni–O 1.80 Å, order 0.82", "H–C 1.11 Å, order 0.88"], "charge_on_the_first_reactants_atoms_e": 0.22, "spin_on_them": 0.13}]}], "rates": {"°C": [100, 200, 300, 400], "log10_rate_constant_cm3_per_molecule_and_s": {"ωB97M-V": [-28.5, -25.2, -23.1, -21.5], "PW6B95-D3(BJ)": [-29.6, -26.1, -23.8, -22.2], "PBE0-D3(BJ)": [-27.0, -24.0, -22.1, -20.7], "r²SCAN-D4": [-27.4, -24.3, -22.3, -20.9], "range": [2.6, 2.1, 1.7, 1.5]}, "ωB97M-V_log10_chance_per_collision": [-19.1, -15.9, -13.8, -12.3], "ωB97M-V_limited_at_300_°C_by": "a saddle", "ωB97M-V_tunnelling_factor_at_the_highest_saddle": [1.0, 1.0, 1.0, 1.0]}, "doubts": ["Some of these results are doubtful; see the notes after them."], "notes_on_the_results": {"doubts": ["NiCp(NO) mixes spins (⟨S²⟩ is 0.83 in ωB97M-V, for 0), so one determinant describes it poorly, and nothing was projected out.", "Ni(CH3O)(NO) mixes spins (⟨S²⟩ is 1.01 in ωB97M-V, for 0), so one determinant describes it poorly, and nothing was projected out.", "The singlet saddle mixes spins (⟨S²⟩ is 0.95 in ωB97M-V, for 0), so one determinant describes it poorly, and nothing was projected out.", "A complex mixes spins (⟨S²⟩ is 1.09 in ωB97M-V, for 0), so one determinant describes it poorly, and nothing was projected out."]}, "run_times": ["search over shapes, conformers and spins, with the learned potential OrbMol-v2, 4 runs (6 to 13 atoms): 12 to 45 s each on 4 vCPUs (AMD EPYC).", "ωB97X-D3(BJ) relaxations and vibrations, and single points in four functionals, in PySCF (13 atoms): 882 s on 8 vCPUs (AMD EPYC).", "ωB97X-D3(BJ) relaxations and vibrations, and single points in four functionals, in PySCF, 2 runs (6 to 11 atoms): 31 to 154 s each on 4 vCPUs (AMD EPYC).", "ωB97X-D3(BJ) relaxations and vibrations, and single points in four functionals, in PySCF (8 atoms): 785 s on 16 vCPUs (AMD EPYC).", "search for a reaction's path, with the learned potential OrbMol-v2, 2 runs (19 atoms): 337 to 694 s each on 16 vCPUs (AMD EPYC, Intel Xeon).", "ωB97X-D3(BJ) saddle search and vibrations, and single points in four functionals, in PySCF (19 atoms): 5,998 s on 8 vCPUs (Intel Xeon).", "ωB97X-D3(BJ) relaxation of a complex, its vibrations, and single points in four functionals, in PySCF (19 atoms): 5,499 s on 8 vCPUs (AMD EPYC)."]}